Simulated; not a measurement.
{"title": "A surface atom takes a neighbour's end group (the surface: diamond(111), with one H on each top C atom; the site: 1; the atom's end groups: H₃; the atom's bonds to the solid: 1; the earlier steps: 2 × H₂; the group that moves: H)", "sort": "a surface atom takes a neighbour's end group", "series": [{"series": "A surface atom takes a neighbour's end group (the atom's end groups: H₃; the atom's bonds to the solid: 1; the earlier steps: 2 × H₂; the group that moves: H)", "what_changes": "the surface and its site", "here": "diamond(111), with one H on each top C atom; site 1; (*C)CH₃"}], "method": "The structures were to be converged with r²SCAN+rVV10 on a slab, in VASP 6.6.1, after any search for them with a learned potential.", "no_result": "The step wasn't searched, since the product of the earlier step (*C)₂CH₂ + H₂(g) → (*C)CH₃ + *CH rearranged as it relaxed. ", "run_times": ["search for the lowest product with the learned potential PET-MAD and D3(BJ), 3 runs (130 to 132 atoms): 200 to 552 s each on 16 vCPUs (AMD EPYC, Intel Xeon).", "r²SCAN+rVV10 relaxation in VASP, with the learned potential PET-MAD choosing the steps, 5 runs (128 to 132 atoms): 259 to 496 s each on 32 vCPUs (AMD EPYC).", "r²SCAN+rVV10 single point in VASP, after a rough start in RPBE, 5 runs (128 to 132 atoms): 220 to 363 s each on 32 vCPUs (AMD EPYC, Intel Xeon).", "r²SCAN+rVV10 relaxation of a molecule in VASP, with the learned potential PET-MAD choosing the steps (2 atoms): 75 s on 8 vCPUs (AMD EPYC).", "r²SCAN+rVV10 single point of a molecule in VASP, after a rough start in RPBE (2 atoms): 89 s on 8 vCPUs (AMD EPYC)."]}